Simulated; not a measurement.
{"property": "segregation of a dopant, solute or vacancy to a planar fault", "host": "IrAl", "host_structure": "B2", "fault": "antiphase boundary on (1 1 0), with a shift of 1/2[1 -1 1]", "guest": "Co on a site of Ir", "series": ["Guests on sites of Ir at the antiphase boundary on (1 1 0), with a shift of 1/2[1 -1 1] in B2 IrAl"], "definition": "A segregation energy is that of the cell with the guest at a site, less that with it at the reference, 11.7 Å from the fault's middle. A negative one means that the fault binds the guest. As the clean fault relaxed, its two sides moved 0.7 Å sideways from the ideal structure's.", "method": "r²SCAN, with plane waves and PAW, in a fixed periodic cell of 132 sites, in which the faults lie 23 Å apart and the guest 8.5 Å from its images. The learned potential PET-MAD, which knows no charge, relaxed 15 starts, with the guest or its neighbours pushed off each site. r²SCAN relaxed every atom, from each ideal site, keeping each start's symmetry. The plane waves faded out smoothly about a cutoff of 570 eV, with Gaussian smearing of 0.2 eV, and energies are taken to zero width. It was relaxed on 3×3×1 k-points, and its energy is on 9×8×2. The DFT code's search for lower electronic states ran on each final structure, on the coarser mesh, and included magnetic ones. PBEsol and RPBE repeated the main sites as single points on r²SCAN's structures, at 390 and 390 eV. The structures were scaled by 0.999 for PBEsol and 1.013 for RPBE, which brings the pure host to that functional's own volume. There is no spin–orbit coupling, and no vibration or temperature. Neighbours are listed out to 3.16 Å, or to 1.22 times the nearest one's distance if that is more.", "known_errors": "These segregation energies haven't been checked against measurements. Wider or longer cells, or denser k-meshes, moved the energies of ten substitutional solutes in nonmagnetic elemental metals by 0.005 eV (5%) on average, and at most by 0.02. Larger cells weren't tried in compounds. A search with three times the starts and no symmetry changed one of 13 cases drawn at random, none of them an interstitial, by over 0.01 eV. That was Ni in TiN, by 0.06, which can leave its site in several directions. A metal's expansion is an estimate, corrected by the finer mesh's stress and a guessed stiffness, and can differ by 0.05 Å from its relaxed structure's.", "doubts": ["Some of these results are doubtful; see the notes after them."], "segregation_energy_on_the_site_nearest_the_fault's_middle_eV": {"r2SCAN": 0.383, "PBEsol": 0.148, "RPBE": 0.205}, "agreement": "The methods agree on the sign. They span 0.235, or 96% of their mean size.", "lowest_site_near_the_fault": {"height_ang": 5.36, "segregation_energy_eV": {"r2SCAN": 0.325, "PBEsol": 0.146, "RPBE": 0.19}}, "sites": [{"height_ang": 1.15, "segregation_energy_eV": {"r2SCAN": 0.383, "PBEsol": 0.148, "RPBE": 0.205}, "r2SCAN": {"without_the_guest": {"neighbours_ang": "2 Al at 2.535, 1 Al at 2.554, 2 Al at 2.563, 2 Al at 2.625, 1 Ir at 2.917, 4 Ir at 2.994, 1 Ir at 3.076", "bader_charge_e": -2.39}, "neighbours_ang": "2 Al at 2.507, 1 Al at 2.527, 2 Al at 2.542, 2 Al at 2.593, 3 Ir at 2.923, 2 Ir at 2.999, 1 Ir at 3.038", "move_off_the_site_ang": 0.05, "bader_charge_e": -1.06, "moment_muB": 1.08, "segregation_on_the_coarser_mesh_eV": 0.275}}, {"height_ang": 3.26, "segregation_energy_eV": {"r2SCAN": 0.429, "PBEsol": 0.162, "RPBE": 0.21}, "r2SCAN": {"without_the_guest": {"neighbours_ang": "2 Al at 2.547, 2 Al at 2.590, 2 Al at 2.597, 2 Al at 2.670, 1 Ir at 2.917, 1 Ir at 2.967, 3 Ir at 2.994, 1 Ir at 3.076", "bader_charge_e": -2.28}, "neighbours_ang": "2 Al at 2.503, 2 Al at 2.553, 2 Al at 2.559, 2 Al at 2.624, 1 Ir at 2.897, 1 Ir at 2.966, 3 Ir at 2.981, 1 Ir at 3.073", "move_off_the_site_ang": 0.02, "bader_charge_e": -0.9, "moment_muB": 1.04, "segregation_on_the_coarser_mesh_eV": 0.331}}, {"height_ang": 5.36, "segregation_energy_eV": {"r2SCAN": 0.325, "PBEsol": 0.146, "RPBE": 0.19}, "r2SCAN": {"without_the_guest": {"neighbours_ang": "2 Al at 2.567, 4 Al at 2.593, 2 Al at 2.641, 1 Ir at 2.967, 1 Ir at 2.980, 4 Ir at 2.994", "bader_charge_e": -2.27}, "neighbours_ang": "2 Al at 2.519, 2 Al at 2.540, 2 Al at 2.550, 2 Al at 2.583, 1 Ir at 2.964, 2 Ir at 2.986, 2 Ir at 2.991, 1 Ir at 2.998", "move_off_the_site_ang": 0.01, "bader_charge_e": -0.91, "moment_muB": 1.2, "segregation_on_the_coarser_mesh_eV": 0.265}}, {"height_ang": 9.58, "segregation_energy_eV": {"r2SCAN": 0.045}, "r2SCAN": {"without_the_guest": {"neighbours_ang": "4 Al at 2.590, 2 Al at 2.593, 2 Al at 2.604, 2 Ir at 2.986, 4 Ir at 2.993", "bader_charge_e": -2.31}, "neighbours_ang": "2 Al at 2.527, 6 Al at 2.535, 2 Ir at 2.989, 1 Ir at 2.994, 1 Ir at 2.999, 2 Ir at 3.006", "move_off_the_site_ang": 0.01, "bader_charge_e": -0.94, "moment_muB": 1.36, "segregation_on_the_coarser_mesh_eV": 0.041}}, {"height_ang": 11.69, "role": "the reference", "stands_at_eV": 0.0, "r2SCAN": {"without_the_guest": {"neighbours_ang": "8 Al at 2.594, 2 Ir at 2.987, 4 Ir at 2.993", "bader_charge_e": -2.31}, "neighbours_ang": "8 Al at 2.531, 2 Ir at 2.990, 4 Ir at 3.003", "move_off_the_site_ang": 0.0, "bader_charge_e": -0.95, "moment_muB": 1.37}}], "relaxation_volume_at_the_reference_from_the_cell's_pressure_r2SCAN_ang3": -2.9, "clean_fault_r2SCAN": {"energy_mJ_per_m2": 576, "expansion_along_the_normal_ang": 0.19, "volume_for_each_site_ang3": 13.52}, "perfect_crystal_r2SCAN": {"space_group": "Pm-3m (221)", "unstrained_cell_to_which_the_indices_refer": {"a_ang": 2.994, "b_ang": 2.994, "c_ang": 2.994, "alpha": 90.0, "beta": 90.0, "gamma": 90.0}, "bulk_modulus_at_fixed_shape_and_sites_GPa": 250}, "structures_r2SCAN": {"about": "The atoms are those nearest the guest, in Å from it, with z along the fault's normal.", "cell_ang": [[0.0, 8.467, 0.0], [-8.981, 0.0, 0.0], [-1.497, 0.723, 23.471]], "at_a_height_of_1.15_ang": ["Co 0.000 0.000 0.000", "Al -1.478 -0.083 2.024", "Al 1.478 -0.083 2.023", "Al -0.003 1.150 -2.251", "Al -1.475 2.070 -0.051", "Al 1.475 2.071 -0.051", "Al -1.500 -2.115 -0.050", "Al 1.499 -2.115 -0.049", "Ir 1.500 -0.968 -2.313", "Ir 0.000 2.013 2.119", "Ir -1.506 -0.968 -2.314", "Ir 2.999 0.029 0.018", "Ir -2.999 0.029 0.020", "Ir 0.000 -2.177 2.119", "Al -0.003 -3.048 -2.252", "Al 2.996 1.174 -2.256", "Al -3.003 1.173 -2.255", "Ir 2.991 2.029 2.139", "Ir 0.000 -4.201 0.020", "Ir -2.991 2.029 2.140", "Ir 0.000 -0.101 4.234", "Ir 1.481 3.241 -2.335", "Ir -1.488 3.241 -2.335", "Ir 2.993 -2.199 2.143", "Ir -2.993 -2.199 2.144", "Al -0.003 -0.863 -4.373"], "at_the_reference": ["Co 0.000 0.000 0.000", "Al -1.459 -0.001 2.067", "Al -1.459 0.001 -2.067", "Al 1.459 -0.001 2.067", "Al 1.459 0.001 -2.067", "Al -1.458 2.071 0.000", "Al -1.458 -2.071 0.000", "Al 1.458 2.071 0.000", "Al 1.458 -2.071 0.000", "Ir 2.990 0.000 0.000", "Ir -2.990 0.000 0.000", "Ir 0.000 -2.126 -2.121", "Ir 0.000 2.126 2.121", "Ir 0.000 2.127 -2.121", "Ir 0.000 -2.127 2.121", "Ir 0.000 0.004 -4.216", "Ir 0.000 -0.004 4.216", "Ir -2.991 2.118 2.109", "Ir -2.991 -2.119 2.109", "Ir 2.991 2.119 -2.109", "Ir 2.991 -2.118 -2.109", "Ir 2.992 2.117 2.109", "Ir -2.991 2.119 -2.109", "Ir 2.991 -2.119 2.109", "Ir -2.992 -2.117 -2.109", "Ir 0.000 -4.234 0.000"]}, "notes_on_the_results": {"doubts": ["The two farthest sites differ by 0.045 eV, or 10% of the largest energy near the fault, so the reference is that uncertain.", "In PBEsol the largest moments at the main sites are 0.77, 0, 0 and 0 μB, unlike r²SCAN's, so its energies are of another magnetic state.", "In RPBE the largest moments at the main sites are 1.03, 0.51, 0 and 0.58 μB, unlike r²SCAN's, so its energies are of another magnetic state."]}, "run_times": ["r²SCAN relaxation of the perfect crystal, in the DFT code (2 atoms): 17 s on 8 vCPUs (AMD EPYC).", "a search of a boundary's structures on the learned potential PET-MAD (22 atoms): 32 s on 16 vCPUs (AMD EPYC).", "r²SCAN relaxation of a fault, with single points of it and of the perfect crystal, in the DFT code (22 atoms): 722 s on 16 vCPUs (AMD EPYC).", "a search of a guest's sites and forms on the learned potential PET-MAD (132 atoms): 36 s on 16 vCPUs (AMD EPYC).", "r²SCAN runs of the wide cell without a guest, in the DFT code, 2 runs (132 atoms): 408 to 1,190 s each on 16 vCPUs (Intel Xeon, Intel Xeon 6975P-C).", "r²SCAN relaxation and single point of a guest at one site, in the DFT code (132 atoms): 978 s on 32 vCPUs (AMD EPYC).", "r²SCAN relaxation and single point of a guest at one site, in the DFT code, 4 runs (132 atoms): 65 to 117 s each on one H100.", "PBEsol search for the perfect crystal's volume, in the DFT code (2 atoms): 5 s on 8 vCPUs (AMD EPYC).", "PBEsol single points on r²SCAN's structures, in the DFT code (132 atoms): 975 s on 16 vCPUs (AMD EPYC 9755).", "PBEsol single points on r²SCAN's structures, in the DFT code, 3 runs (132 atoms): 37 to 43 s each on one H100.", "RPBE search for the perfect crystal's volume, in the DFT code (2 atoms): 6 s on 8 vCPUs (AMD EPYC).", "RPBE single points on r²SCAN's structures, in the DFT code (132 atoms): 834 s on 16 vCPUs (AMD EPYC).", "RPBE single points on r²SCAN's structures, in the DFT code, 3 runs (132 atoms): 44 to 54 s each on one H100."]}